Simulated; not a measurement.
{"formula": "RaPb2AtF5", "space_group": "P4/nmm", "property": "Bader charges", "method": {"name": "r²SCAN, with Bader's analysis of the density", "program": "our DFT code", "known_error": "In our tests on over 100 crystals, our DFT code's and VASP's mean charges of an element differed by 0.01 e in the median, and by about 0.3 e at most, in perchlorates, where our DFT code's match a calculation with all the electrons."}, "notes": ["A Bader charge is not an oxidation state: in a salt it's usually smaller, and in an alloy it also counts how the atoms share the space.", "Our own script averages the atoms' charges, and gives any maximum of the density on a bond between two like atoms of a non-metal or metalloid to those atoms.", "The values leave out spin–orbit coupling.", "The remaining notes are on the crystal's structure and ground state.", "Nearly all the compounds of At and Ra from which the hull is built are copies of like elements' compounds, so a missing competing phase is likelier than usual.", "Spin–orbit coupling, left out unless a result names it, is strong in At. In our r²SCAN tests it raised four astatides' formation energies by 0.2 eV per At atom, lowered KAtF₄'s by as much, and narrowed the astatides' gaps by up to 0.9 eV.", "Without spin–orbit coupling, the gap in r²SCAN of a halide of Tl or Pb is typically about 10% too narrow.", "With spin–orbit coupling a gap in r²SCAN is usually too narrow, so it needn't be nearer the real one than the gap without."], "values": {"mean_charges_e": {"Ra": 1.78, "Pb": 1.46, "At": -0.61, "F": -0.82}, "mean_basin_volumes_Å3": {"Ra": 26.2, "Pb": 23.2, "At": 49.1, "F": 14.1}}, "structure": {"origin_choice": 2, "cell": {"a": 6.118, "c": 10.274}, "sites": [["Ra", "2a", 0.75, 0.25, 0], ["Pb", "2c", 0.25, 0.25, 0.261], ["Pb", "2c", 0.25, 0.25, 0.6973], ["At", "2b", 0.75, 0.25, 0.5], ["F", "2c", 0.25, 0.25, 0.0373], ["F", "8j", 0.014, 0.014, 0.8189]], "relaxed_in": "r²SCAN", "starting_structure": "a guess, made by putting other elements into another crystal's structure, with its cell estimated from like compounds, by learned potentials and a fit to DFT's volumes"}, "ground_state": {"method": "r²SCAN", "program": "our DFT code", "energy_above_hull_meV_per_atom": 0, "magnetic_order": "none"}, "run_times": {"this_property": ["Our DFT code, r²SCAN single point with Bader charges (18 atoms, 100 k-points): 47 s on 4 vCPUs (Intel Xeon)."]}}